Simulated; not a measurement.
{"formula": "RbAg2NbSe4", "space_group": "Ama2", "property": "orbital make-up of the electronic states", "method": {"name": "r²SCAN+rVV10, with Löwdin's projections of the states", "program": "our DFT code", "known_error": "In our tests on 61 crystals, our DFT code and VASP agreed within 0.05 eV on a centre and 1 point on a share nine times in ten, but another choice of orbitals often changes a share by 10 to 60% of itself, and typically moves a centre by 0.1 eV, or by 0.3 for an early metal's d and 0.7 for a metal's p."}, "notes": ["Our DFT code projects the states on free atoms' orbitals, made orthogonal by Löwdin's method, and our own script averages over energy, so counts and shares are approximate.", "A shell's centre is the mean energy of the middle 80% of its filled states, over all its element's atoms, and its marks are the means around their 10% and 90% points. Its count includes its share of the bonds, so a formally empty shell has one too.", "Energies are from the valence-band top, and states are counted down to −12 eV, or −17 for Rb 4p, Nb 4d and Se 4p. A shell may have gaps between its marks, so its centre is a mean and needn't be a level. Weight in a distant band can pull a mark far out, and the centre too.", "The shares of the highest filled and the lowest empty state are means over any states that are degenerate with them. Those within 0.3 eV can differ, since a flatter band nearby can outweigh that state.", "The rest of the states lies in shells that aren't named, such as most elements' outer s, or in no orbital, as between the atoms. Most metals' empty p shells aren't projected on, so their neighbours' counts and shares take in part of that weight.", "These states are calculated without spin–orbit coupling, which would split Rb 4p and Se 4p.", "The remaining notes are on the crystal's structure and ground state.", "r²SCAN+rVV10 puts Cu's and Ag's filled d levels too high, so such a compound's gap is typically 0.6 to 1.1 eV too narrow, and can close."], "structure": {"cell": {"a": 7.944, "b": 19.639, "c": 6.052}, "sites": [["Rb", "4b", 0.25, 0.18, 0], ["Ag", "4a", 0, 0, 0.2944], ["Ag", "4b", 0.25, 0.3831, 0.2409], ["Nb", "4b", 0.25, 0.3847, 0.7406], ["Se", "4b", 0.25, 0.2826, 0.521], ["Se", "4b", 0.25, 0.4882, 0.5068], ["Se", "8c", -0.005, 0.3792, 0.9683]], "relaxed_in": "r²SCAN+rVV10", "starting_structure": "a guess, made by putting other elements into another crystal's structure, and relaxing or resizing it with learned potentials"}, "values": {"filled_shells": {"Rb 4p": {"electrons_per_atom": 6.0, "centre_eV": -11.05, "lower_mark_eV": -11.1, "upper_mark_eV": -11.0}, "Ag 4d": {"electrons_per_atom": 9.7, "centre_eV": -3.88, "lower_mark_eV": -4.8, "upper_mark_eV": -1.9}, "Nb 4d": {"electrons_per_atom": 4.1, "centre_eV": null, "lower_mark_eV": null, "upper_mark_eV": -1.6}, "Se 4p": {"electrons_per_atom": 4.6, "centre_eV": -2.47, "lower_mark_eV": -4.7, "upper_mark_eV": -0.6}}, "shares_within_0.3_eV_of_the_valence_band_top_percent": {"Se 4p": 77, "Ag 4d": 19, "Nb 4d": 2, "the rest": 3}, "shares_within_0.3_eV_of_the_conduction_band_bottom_percent": {"Nb 4d": 58, "Se 4p": 30, "Ag 4d": 3, "the rest": 9}, "shares_of_the_highest_filled_state_percent": {"Se 4p": 79, "Ag 4d": 18, "Nb 4d": 2, "the rest": 1}, "shares_of_the_lowest_empty_state_percent": {"Nb 4d": 54, "Se 4p": 28, "Ag 4d": 4, "the rest": 14}}, "ground_state": {"method": "r²SCAN+rVV10", "program": "our DFT code", "energy_above_hull_meV_per_atom": 5, "magnetic_order": "none"}, "notes_on_the_results": {"notes": ["Part of Nb 4d lies far down, among the s bands, which pull its lower mark down to −7.7 eV, and can pull its centre too, which comes out at −2.87 eV, so neither is given as a value.", "The highest energy at which Rb 4p holds most of the states is −10.93 eV, and the next band begins 5.65 eV above that."]}, "run_times": {"this_property": ["Our DFT code, r²SCAN+rVV10 single point with density of states (16 atoms, 100 k-points, 700-point k-mesh for the density of states): 2.4 min on 16 vCPUs (Intel Xeon)."]}}